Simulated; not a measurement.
{"formula": "FrRb2HgF6", "space_group": "P2_1/c", "property": "magnetic ground state among collinear orders", "method": {"name": "r²SCAN", "program": "dft", "known_error": "On insulators without a U in our tests, it told rightly whether a magnet has a net moment or is an antiferromagnet in 124 of 135, missed measured ordered moments by 0.4 μB on average, and gave an order to 9 of 22 that really have none."}, "notes": ["The moments are spins alone, and a site's is that within a sphere whose radius is about 0.4 of its atom's shortest bond.", "A label such as F1 counts that element's sites, in the structure's order.", "The values with spin–orbit coupling rest on a further run, with no atom moved and the spins started along c. All the others leave it out.", "Nearly all the compounds of Fr from which the hull is built are copies of like elements' compounds, so a missing competing phase is likelier than usual."], "caution": "Some of these results are doubtful; see the notes after them.", "structure": {"cell": {"a": 6.68, "b": 7.166, "c": 11.161, "beta": 123.85}, "sites": [["Fr", "2a", 0, 0, 0], ["Rb", "4e", 0.2122, 0.0387, 0.7333], ["Hg", "2d", 0.5, 0, 0.5], ["F", "4e", 0.2179, 0.1603, 0.4778], ["F", "4e", 0.2102, 0.7427, 0.8835], ["F", "4e", 0.4297, 0.1038, 0.3039]], "relaxed_in": "r²SCAN", "starting_structure": "a guess, made by putting other elements into another crystal's structure, with its cell estimated from like compounds, by learned potentials and a fit to DFT's volumes"}, "values": {"magnetic_order": "antiferromagnetic", "kind_of_order_is_decided_in_this_method": true, "net_moment_μB_per_formula_unit": 0.0, "site_moments_μB": {"Hg": [0.34, -0.34], "F1": [0.16, -0.16], "F3": [0.16, -0.16]}, "with_spin_orbit": {"sizes_of_spin_moments_μB": {"Hg": 0.33, "F": {"from": 0.01, "to": 0.16}}}, "without_it_on_the_same_k_points": {"sizes_of_spin_moments_μB": {"Hg": 0.34, "F": {"from": 0.01, "to": 0.16}}}, "list_of_orders": [{"order": "the ground state's order (spins opposed in half of the Hg–Hg pairs at 6.63 Å, none at 6.68 Å and all at 7.17 Å)", "energy_meV_per_magnetic_atom": -1.6}, {"order": "spins opposed in none of the Hg–Hg pairs at 6.63 Å, all at 6.68 Å and none at 7.17 Å", "energy_meV_per_magnetic_atom": -1.6}, {"order": "spins opposed in half of the Hg–Hg pairs at 6.63 Å, all at 6.68 Å and none at 7.17 Å", "energy_meV_per_magnetic_atom": -1.4}, {"order": "spins opposed in all of the Hg–Hg pairs at 6.63 Å, all at 6.68 Å and none at 7.17 Å", "energy_meV_per_magnetic_atom": -1.4}, {"order": "parallel spins", "energy_meV_per_magnetic_atom": 0}]}, "ground_state": {"method": "r²SCAN", "program": "dft", "energy_above_hull_meV_per_atom": 24}, "notes_on_the_results": {"notes": ["By their coarse meshes of k-points, the list's energies can be several meV off.", "Spins are opposed in half of the Hg–Hg pairs at 6.63 Å and in none at 6.68 Å. The spins form alternating (011) layers, 5.7 Å apart. With its spins parallel, the net moment is 1.00 μB per formula unit, which counts the spin outside the spheres too.", "This is the lowest state found from nine collinear starts. The list's distances and energies, per Hg, are from rougher runs with fewer k-points, on the structure relaxed from parallel spins. With the full k-points, and relaxed only where that promised a gain, this state lies 1.6 meV per Hg below parallel spins. Relaxing this order promised next to no gain, so its structure is the one to which the parallel start relaxed. The list leaves out further states, from −0.1 up.", "The ground state's band edges weren't searched for again with spin–orbit coupling, so its gap with that may be too wide.", "In r²SCAN, a gap as narrow as this crystal's is often half the real one, or less."]}}